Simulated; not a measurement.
{"series": "Local modes of La_Zr–H_i in Hf₀.₅Zr₀.₅O₂ in hafnia's polar orthorhombic form, with Hf and Zr in alternate (001) planes, by charge", "what_changes": "the charge", "about": "These values are gathered from the members' own records, and the series may have further members that aren't given here. A pair of members is compared in the methods that have both. The methods disagree on it if two put it in opposite orders, each by more than any stated margin, and it's otherwise too close to tell if one is within that margin. Signs are counted likewise. A percentage is null where the mean size is within the margin. Agreement between methods doesn't show that they're right.", "quantities": [{"quantity": "the harmonic wavenumber of the highest local vibrational mode of the defect's light atoms and their neighbours, in cm⁻¹", "methods_and_checks": ["Plane-wave PAW DFT in VASP, by finite displacements, in cells of 64 to 224 sites. Each method relaxes the defect itself, on one fixed lattice. A mode counts as local only outside the host's phonon bands, so a defect with none may still vibrate faster than one whose mode lies in a gap between them. Another method's value is for the mode that is highest in r²SCAN, though it may not be that method's own highest. It's r²SCAN's value times their ratio, which may be from a smaller cell or fewer k-points. A small v is a vacancy. For modes of H, r²SCAN passed a check against 43 measured lines, mostly stretches, in Si, Ge, III–V and II–VI compounds and oxides. Taking the anharmonic fundamental where one is given, it was 3.3% off on average and 12% at worst, and its changes between defects in one host were 15% off, with the right sign in all 61 that were over 3%. Ten of those stretches have only a harmonic value, which was 5% too high on average. With the same anharmonic shifts, HSE06 was about 4% off (mostly too high), PBEsol 6% (mostly too low) and RPBE 3%."], "members": [{"member": "-2", "note": "In r²SCAN it lies 82% above the host's phonon bands. The light atom with the largest share is H (98%), which is nearest to Hf at 2.04 Å and Zr at 2.11 Å.", "r²SCAN": 1428.0, "HSE06": 1445.0, "PBEsol": 1390.0, "RPBE": 1439.0}, {"member": "0", "note": "In r²SCAN it lies 358% above the host's phonon bands. The light atom with the largest share is H (94%), which is nearest to O at 0.97 Å and Hf at 2.40 Å.", "r²SCAN": 3586.0, "HSE06": 3656.0, "PBEsol": 3361.0, "RPBE": 3501.0}], "agreement": {"margin": 10.0, "all methods": {"on_each_member's_sign": {"agree": 2, "disagree": 0}, "on_each_pair's_order": {"agree": 1, "disagree": 0}}, "HSE06 against r²SCAN": {"on_each_member's_sign": {"agree": 2, "disagree": 0}, "on_each_pair's_order": {"agree": 1, "disagree": 0}, "mean_difference": 43.5, "mean_absolute_difference_as_percent_of_the_mean_size": 1.7, "mean_absolute_difference_in_changes_between_members_as_percent_of_their_mean_size": 2.5}, "PBEsol against r²SCAN": {"on_each_member's_sign": {"agree": 2, "disagree": 0}, "on_each_pair's_order": {"agree": 1, "disagree": 0}, "mean_difference": -132.0, "mean_absolute_difference_as_percent_of_the_mean_size": 5.2, "mean_absolute_difference_in_changes_between_members_as_percent_of_their_mean_size": 8.7}, "RPBE against r²SCAN": {"on_each_member's_sign": {"agree": 2, "disagree": 0}, "on_each_pair's_order": {"agree": 1, "disagree": 0}, "mean_difference": -37.0, "mean_absolute_difference_as_percent_of_the_mean_size": 1.9, "mean_absolute_difference_in_changes_between_members_as_percent_of_their_mean_size": 4.4}}}]}